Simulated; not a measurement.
{"material": "I4₁/a SrMoO₄(001) on I-42m Cu₂ZnGeSe₄(001)", "family": "junctions of semiconductors and insulators", "design": {"substrate": "Cu2ZnGeSe4", "film": "SrMoO4", "fit": 1}, "method": "One abrupt interface between two stoichiometric slabs in vacuum, at 0 K, with the film strained to the substrate. Indices are on the axes of each space group's standard setting. Each crystal was relaxed beforehand in r²SCAN+rVV10 in VASP. The learned potential PET-MAD ranked its faces and endings, and with D3 chose the arrangement, and but for magnetic metals and some other magnets set the film's thinning and inner displacements and each slab's far face, which DFT holds as they are. r²SCAN+rVV10 in our DFT code (PAW, 480 eV, dipole correction) relaxed up to 6 Å on each side of the interface, and the same atoms of each slab alone, for up to three pairs of endings. The values are those of the pair with the highest work of separation less the cost of its two cuts, which is the potential's less what the bare slabs gain in DFT. Band edges are those of the unstrained bulk crystals in HSE06, plus any spin–orbit shift from r²SCAN in VASP, lined up by the atoms' potentials in each slab's middle, and followed to the interface along any field there.", "check_against_measurements": {"summary": "The valence offsets were compared with published measurements on 103 pairs, whatever face was measured, and the conduction offsets on 40, many of them derived from measured gaps. They were 0.91 and 0.93 eV off (root mean square). Half of the valence offsets were within 0.38 eV, but 19 missed by over 1 eV, and the worst by 3.9 eV. Sorted afterwards, those with a face that is said to be made neutral by a partly filled plane, or with a warning of a field, did no better than predicting no change, and those with a gap of over 6 eV were about 1.2 eV off. The work and the dipole are unchecked. About a fifth of the library was added after this comparison: most of its magnets, ordered alloys and semimetals, every crystal of over 24 atoms, and those with Pr, Nd or a noble gas.", "properties": {"valence offset": {"bar": "missed, with a mean error in a change of 0.92 eV, against a bar of 0.35 and 1.76 for predicting no change", "least_change_taken_as_resolved": "0.95 eV"}, "conduction offset": {"bar": "missed, with a mean error in a change of 0.70 eV, against a bar of 0.35 and 1.42 for predicting no change", "least_change_taken_as_resolved": "0.95 eV"}}}, "warnings": ["Nothing tests how far the two crystals would react in time, or whether this interface could be grown. Other faces, endings or oxygen contents can give very different values."], "caution": "Some of these results are doubtful; see the notes after them.", "substrate": {"formula": "Cu2ZnGeSe4", "space_group": "I-42m", "lattice_lengths_A": [5.562, 5.562, 11.136], "face": "(001)", "cells_in_the_ending": 1, "outer_planes_before_relaxing": "Cu, Se₂ at 1.3 Å, ZnGe at 2.8 Å (the cut goes through a plane of Cu₂, and leaves it partly filled, with Cu)", "on_the_relaxed_bare_face": "each element's outermost atom lies at a depth of 0.0 Å for Cu, 0.2 Å for Se, 1.6 Å for Zn and 1.7 Å for Ge", "hse06_gap_eV": 0.8, "r2scan_rvv10_gap_without_spin_orbit_coupling_eV": 0.11, "spin_orbit_coupling_included": true, "bare_ionisation_energy_eV": 5.18, "bare_electron_affinity_eV": 4.38}, "film": {"formula": "SrMoO4", "space_group": "I4_1/a", "lattice_lengths_A": [5.392, 5.392, 11.893], "face": "(001)", "cells_in_the_ending": 1, "outer_planes_before_relaxing": "O₂, SrMo at 1.0 Å, O₂ at 2.0 Å, O₂ at 3.0 Å", "on_the_relaxed_bare_face": "each element's outermost atom lies at a depth of 0.0 Å for O, 1.0 Å for Mo and 1.0 Å for Sr", "note": "The lattice lengths are the unstrained crystal's, and the bare levels the strained film's.", "hse06_gap_eV": 5.18, "r2scan_rvv10_gap_without_spin_orbit_coupling_eV": 4.1, "spin_orbit_coupling_included": true, "bare_ionisation_energy_eV": 8.22, "bare_electron_affinity_eV": 3.03}, "fit": "1 cell of SrMoO₄(001) on 1 of Cu₂ZnGeSe₄(001), with [010] along [100], in 30.9 Å² and 74 atoms; the film is strained by +3.1% and +3.1% in the plane and −2.8% along its normal", "values": {"valence_offset_eV": -3.62, "conduction_offset_eV": 0.77, "work_of_separation_J_per_m2": 0.64, "shortest_distance_across_A": 2.17, "interface_dipole_eV": -0.58, "alignment": "straddling (type I), with the lower conduction edge in Cu₂ZnGeSe₄ and the higher valence edge in Cu₂ZnGeSe₄"}, "standard_errors": {}, "definitions": {"valence_offset_eV": "The film's valence edge less the substrate's.", "conduction_offset_eV": "The film's conduction edge less the substrate's.", "work_of_separation_J_per_m2": "The energy to part the interface into two relaxed slabs, with the film still strained.", "shortest_distance_across_A": "The shortest distance between an atom of the substrate and one of the film.", "interface_dipole_eV": "How far joining raises the film's levels against the substrate's, from where a common vacuum level puts them."}, "search": ["the learned potential PET-MAD, with D3's dispersion, relaxed 32 placings, and has a work of separation of 0.70 J/m² for this one", "Cu₂ZnGeSe₄ ends, before relaxing and in one cell of its face, in Cu, Se₂ at 1.3 Å, ZnGe at 2.8 Å (the cut goes through a plane of Cu₂, and leaves it partly filled, with Cu)", "SrMoO₄ ends, before relaxing and in one cell of its face, in O₂, SrMo at 1.0 Å, O₂ at 2.0 Å, O₂ at 3.0 Å"], "other_endings": [], "bonding": "shortest distance across 2.17 Å (O–Cu, the film's atom first); contacts within 1.17 times their covalent radii and 0.7 Å of both atoms' shortest: O–Cu 6.5 per nm² at 2.17–2.18 Å, Sr–Se 6.5 per nm² at 3.47 Å", "structure": {"cell_A": [[5.562, 0.0, 0.0], [0.0, 5.562, 0.0], [0.0, 0.0, 56.0]], "symbols": "Cu Se Se Zn Ge Se Se Cu Cu Se Se Zn Ge Se Se Cu Cu Se Se Zn Ge Se Se Cu Cu Se Se Zn Ge Se Se Cu O O Sr Mo O O O O Sr Mo O O O O Sr Mo O O O O Sr Mo O O O O Sr Mo O O O O Sr Mo O O O O Sr Mo O O", "substrate_atoms": 32, "positions_from_the_learned_potential_A": [[2.78, 0.02, 7.47], [1.17, 4.06, 7.66], [4.4, 1.51, 7.66], [2.78, 2.78, 9.08], [5.56, 5.56, 9.14], [4.18, 4.2, 10.57], [1.37, 1.36, 10.57], [5.56, 2.78, 11.92], [2.78, 5.56, 11.92], [4.14, 1.42, 13.26], [1.42, 4.14, 13.26], [5.56, 5.56, 14.7], [2.78, 2.78, 14.7], [1.42, 1.42, 16.14], [4.14, 4.14, 16.14], [2.78, 5.56, 17.48], [5.56, 2.78, 17.48], [1.36, 4.2, 18.83], [4.2, 1.36, 18.83], [2.78, 2.78, 20.27], [5.56, 5.56, 20.27], [4.2, 4.2, 21.71], [1.36, 1.36, 21.71], [0.0, 2.78, 23.05], [2.78, 5.56, 23.09], [4.18, 1.41, 24.4], [1.38, 4.16, 24.41], [5.56, 0.01, 25.94], [2.78, 2.78, 25.79], [1.62, 1.34, 27.27], [3.94, 4.23, 27.27], [5.55, 2.78, 28.05], [1.59, 1.94, 48.52], [3.94, 3.64, 48.53], [5.55, 0.01, 47.54], [2.77, 2.79, 47.55], [1.9, 4.1, 46.64], [3.64, 1.48, 46.65], [0.79, 1.51, 45.67], [4.75, 4.07, 45.67], [2.77, 0.01, 44.72], [5.55, 2.79, 44.72], [1.26, 3.56, 43.74], [4.28, 2.02, 43.75], [4.29, 4.78, 42.79], [1.25, 0.8, 42.79], [2.77, 2.79, 41.82], [5.55, 0.01, 41.82], [4.76, 1.27, 40.84], [0.78, 4.31, 40.84], [3.56, 4.31, 39.91], [1.98, 1.27, 39.9], [5.55, 2.79, 38.93], [2.77, 0.01, 38.93], [4.03, 0.8, 37.95], [1.51, 4.78, 37.95], [1.51, 2.0, 37.01], [4.03, 3.58, 37.01], [5.55, 0.01, 36.04], [2.77, 2.79, 36.04], [1.98, 4.05, 35.06], [3.56, 1.53, 35.06], [0.76, 1.51, 34.09], [4.78, 4.07, 34.09], [2.77, 0.01, 33.17], [5.55, 2.79, 33.13], [1.26, 3.58, 32.15], [4.28, 1.99, 32.15], [4.22, 4.75, 31.2], [1.31, 0.83, 31.21], [2.77, 2.79, 30.27], [5.55, 0.01, 30.33], [4.76, 1.26, 29.34], [0.78, 4.32, 29.34]], "relaxed_positions_A": [[2.78, 0.02, 7.47], [1.17, 4.06, 7.66], [4.4, 1.51, 7.66], [2.78, 2.78, 9.08], [5.56, 5.56, 9.14], [4.18, 4.2, 10.57], [1.37, 1.36, 10.57], [5.56, 2.78, 11.92], [2.78, 5.56, 11.92], [4.14, 1.42, 13.26], [1.42, 4.14, 13.26], [5.56, 5.56, 14.7], [2.78, 2.78, 14.7], [1.42, 1.42, 16.14], [4.14, 4.14, 16.14], [2.78, 5.56, 17.48], [5.56, 2.78, 17.48], [1.36, 4.2, 18.83], [4.2, 1.36, 18.83], [2.78, 2.78, 20.27], [5.56, 5.56, 20.27], [4.2, 4.2, 21.71], [1.36, 1.36, 21.71], [-0.0, 2.78, 23.03], [2.78, 5.56, 23.06], [4.18, 1.41, 24.39], [1.38, 4.15, 24.39], [5.56, 0.0, 25.92], [2.78, 2.78, 25.78], [1.62, 1.34, 27.27], [3.93, 4.23, 27.27], [5.56, 2.78, 28.03], [1.59, 1.93, 48.5], [3.94, 3.64, 48.5], [5.55, 0.0, 47.52], [2.77, 2.78, 47.53], [1.9, 4.09, 46.62], [3.64, 1.48, 46.63], [0.79, 1.51, 45.64], [4.75, 4.06, 45.65], [2.77, 0.01, 44.7], [5.55, 2.79, 44.69], [1.26, 3.56, 43.72], [4.28, 2.01, 43.72], [4.29, 4.77, 42.77], [1.25, 0.8, 42.77], [2.77, 2.79, 41.79], [5.55, 0.01, 41.8], [4.76, 1.27, 40.82], [0.78, 4.31, 40.82], [3.56, 4.31, 39.88], [1.98, 1.27, 39.88], [5.55, 2.79, 38.91], [2.77, 0.01, 38.91], [4.03, 0.8, 37.93], [1.51, 4.77, 37.93], [1.51, 1.99, 36.99], [4.04, 3.58, 36.99], [5.55, 0.01, 36.02], [2.77, 2.79, 36.02], [1.98, 4.05, 35.04], [3.56, 1.53, 35.04], [0.76, 1.52, 34.09], [4.78, 4.06, 34.09], [2.77, 0.01, 33.13], [5.55, 2.79, 33.12], [1.26, 3.58, 32.15], [4.28, 2.0, 32.15], [4.23, 4.74, 31.23], [1.32, 0.84, 31.23], [2.77, 2.79, 30.2], [5.56, 0.01, 30.34], [4.77, 1.25, 29.35], [0.78, 4.32, 29.36]], "largest_force_eV_per_A": 0.041}, "notes_on_the_results": {"known_limit": "Our DFT code often warns that a k-mesh, which is shifted off Γ, lacks the crystal's symmetry. For 107 bulk crystals with that warning, the HSE06 gaps were within 0.1 eV of VASP's. Its effect on the slabs is untested. ", "warnings": ["Cu₂ZnGeSe₄'s bare levels, and so the dipole, are those of its partly filled plane, and may be far from a real surface's. So may the line-up, where the crystals hardly bond.", "In the slab of SrMoO₄, the elements' potentials have shifted from the bulk's by amounts that differ by 0.34 eV, and their mean places its edges."]}, "run_times": ["structure search with the learned potential PET-MAD and D3 (74 atoms): 134 s on 16 vCPUs (AMD EPYC).", "r²SCAN+rVV10 potentials and edges of a bulk crystal in our DFT code, 2 runs (8 to 12 atoms): 9 to 10 s each on 16 vCPUs (Intel Xeon).", "HSE06 band edges of a bulk crystal in our DFT code, 2 runs (8 to 12 atoms): 11 to 12 s each on 16 vCPUs (AMD EPYC).", "r²SCAN+rVV10 relaxation of a slab in our DFT code, 3 runs (32 to 74 atoms): 46 to 487 s each on 16 vCPUs (Intel Xeon).", "r²SCAN+rVV10 single point of a slab in our DFT code, 3 runs (32 to 74 atoms): 31 to 100 s each on 16 vCPUs (Intel Xeon)."]}